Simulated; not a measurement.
{"formula": "YPt3Sb", "space_group": "I4mm", "property": "Bader charges", "method": {"name": "r²SCAN, with Bader's analysis of the density", "program": "our DFT code", "known_error": "In our tests on over 100 crystals, our DFT code's and VASP's mean charges of an element differed by 0.01 e in the median, and by about 0.3 e at most, in perchlorates, where our DFT code's match a calculation with all the electrons."}, "notes": ["Sites are numbered by element in the order of the structure's list, and are given only where an element's atoms differ by 0.05 e or more.", "A Bader charge is not an oxidation state: in a salt it's usually smaller, and in an alloy it also counts how the atoms share the space.", "Our own script averages the atoms' charges, and gives any maximum of the density on a bond between two like atoms of a non-metal or metalloid to those atoms.", "Electrons between the atoms, as in an electride, count as an atom's unless the density has a maximum there.", "The values leave out spin–orbit coupling."], "caution": "The crystal's structure or ground state is in some doubt; see the notes after the results.", "values": {"mean_charges_e": {"Y": 1.87, "Pt": -0.78, "Sb": 0.47}, "charges_of_unlike_sites_e": {"Pt1": -1.12, "Pt2": -0.6}, "mean_basin_volumes_Å3": {"Y": 15.2, "Pt": 21.2, "Sb": 22.1}}, "structure": {"cell": {"a": 4.08, "c": 12.119}, "sites": [["Y", "2a", 0, 0, 0], ["Pt", "2a", 0, 0, 0.4538], ["Pt", "4b", 0, 0.5, 0.2998], ["Sb", "2a", 0, 0, 0.6618]], "relaxed_in": "r²SCAN", "starting_structure": "a guess, made by putting other elements into a known structure and scaling its cell"}, "ground_state": {"method": "r²SCAN", "program": "our DFT code", "energy_above_hull_meV_per_atom": 131, "magnetic_order": "none"}, "notes_on_the_results": {"notes": ["The remaining notes are on the crystal's structure and ground state.", "The crystal's relaxation moved far from the starting structure."]}, "run_times": {"this_property": ["Our DFT code, r²SCAN single point with Bader charges (5 atoms, 864 k-points): 22 s on 4 vCPUs (AMD EPYC)."]}}